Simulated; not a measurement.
{"subject": "Diffusion of Re along the coincidence interface of Rh(111) with Ti-terminated TiN(111)", "series": ["Solutes and the host's own atoms diffusing along the coincidence interface of Rh(111) with Ti-terminated TiN(111), in which the moving element changes", "Diffusion of Re along interfaces of Rh (fcc), in which the liner or cap changes"], "method": "Plane-wave PAW r²SCAN, at a cutoff of 510 eV, with no spin–orbit coupling, zero-point energy, tunnelling or entropy. The periodic cell has 187 sites and one defect, 10.7 Å from its images. Its size is fixed, as are the atoms at its second interface, 13.2 Å away through the Rh and 9.4 Å on the other side. The perfect crystal's cell has 108 sites, and meshes that are about as dense. A learned potential proposed the defect's forms and the hops between them, some of several atoms at once, from 4.5 Å into the Rh, where heights are negative, to 1.0 Å beyond the interface. The guest wasn't tried on the sites of the TiN or inside that, where it may lie lower. An optimiser of ours then relaxed on r²SCAN's forces the forms that might be lowest, and the forms and saddles of the lowest routes, aiming at 0.03 eV/Å, on 4 k-points and with a Gaussian smearing of 0.25 eV. Those runs had no spin. It passed by those of the host's hops that the potential, corrected by the case's DFT results, put about 0.3 eV or more under their route's top. Hops in which atoms pass from site to site in a ring round the cell were left out. Each relaxed hop was traced from end to end, in steps that move no atom by more than about 1 Å, so a short one may have no points but its ends and its top. No frequencies were calculated. Each energy is a single point on 25 k-points, with a search for lower electronic states, extrapolated from a smearing of 0.15 eV. There the program solves a few k-points and interpolates to the rest, and the search's trials take a coarser mesh. The other methods are such single points on r²SCAN's deciding structures, on 25 k-points, scaled to their own volume of Rh: PBEsol (480 eV, lengths × 0.9943) and RPBE (480 eV, lengths × 1.0142). Lengths, charges and moments are r²SCAN's. A route is a chain of hops that carries Re on without end, at least partly along the named direction, and its migration barrier is its highest point over that defect's lowest form. A guest and its vacancy or extra atom travel together, within about half the cell's width, so routes on which they part are left out. Each activation energy counts from the lowest state in its own cell, so where the interface binds the mover it can have a higher one than the crystal and still carry more. An activation energy adds the cost of forming that defect from the lowest state of Re in the same cell, with the host's atoms taken from or given to the perfect crystal.", "known_errors": "In random cases without a gap, a second search, twice as hard and on another potential, changed the easiest direction's value by 0.03 eV on average (2% of the mean value), and by over 0.1 eV in 4 of 32, and the other direction's by 0.02 eV on average (1% of the mean value), and by over 0.1 eV in 3 of 32. In tests, mostly of metals' grain boundaries, a new search in a cell of about twice the area changed the easiest direction's value by 0.15 eV on average (8% of the mean value), and by over 0.1 eV in 7 of 12, and the other direction's by 0.13 eV on average (6% of the mean value), and by over 0.1 eV in 3 of 11. One ordered boundary or interface at 0 K isn't a real one, which is more disordered and has many routes.", "lab_check": "This sort missed its lab check, of activation energies along wires' interfaces. Differences between liners or caps were off by 0.39 eV, or 128% of their measured size. Real liners and caps are often amorphous, and ours are crystals.", "clean_interface": {"method": "r²SCAN", "surface_cells_of_wire_and_partner": [16, 13], "angle_between_their_shortest_lattice_vectors_deg": 13.9, "wire_strain_percent": 0, "partner_principal_strains_percent": [-0.4, -0.4], "wire_thickness_A": 13.2, "partner_thickness_A": 9.4, "wire_atoms_in_a_full_layer": 16, "wire_atoms_added_at_the_interface": 0, "wires_outer_layers": [{"atoms": 16, "spacing_from_the_partners_first_layer_A": 2.15}], "pairs_across_the_interface": {"Rh-N": {"shortest_A": 3.32}, "Rh-Ti": {"shortest_A": 2.34, "within_3.62_A": {"pairs_per_nm2": 54.0, "mean_A": 2.91}}}, "work_of_separation_J_m2": 5.56, "work_of_parting_one_layer_within_the_wire_J_m2": 3.4, "found_by": "learned potentials' searches over translations and the number of the wire's atoms, with the lowest forms relaxed in r²SCAN. The orientation and termination were chosen, and the interface was kept sharp."}, "doubts": ["Some of these results are doubtful; see the notes after them."], "in_the_perfect_crystal": [{"defect": "Re on a site", "searched": {"PET-MAD": {"starts": 5, "forms": 1}, "r²SCAN": {"forms": 1}}, "forms": [{"form": "A", "Re": {"neighbours_A": {"Rh": [2.66, 2.66, 2.66, 2.66, 2.66, 2.66, 2.66, 2.66, 2.66, 2.66, 2.66, 2.66]}, "next_atom_beyond_those_A": 3.81, "Voronoi_volume_A3": 13.4, "from_the_nearest_Rh_site_A": 0.0, "Bader_charge_e": 0.66}, "over_the_lowest_form_eV": {"r²SCAN": 0.0}}], "lowest_form_over_the_lowest_state_of_Re_here_eV": {"r²SCAN": 0.0, "PBEsol": 0.0, "RPBE": 0.0}}, {"defect": "Re in place of Rh, with one Rh vacancy", "searched": {"PET-MAD": {"starts": 20, "forms": 6, "paths": 10}, "r²SCAN": {"forms": 5, "paths": 1}}, "forms": [{"form": "A", "Re": {"neighbours_A": {"Rh": [2.65, 2.65, 2.65, 2.65, 2.67, 2.67, 2.67, 2.68, 2.68, 2.68, 2.68, 2.7]}, "next_atom_beyond_those_A": 3.79, "Voronoi_volume_A3": 13.4, "from_the_nearest_Rh_site_A": 0.03, "Bader_charge_e": 0.67}, "emptiest_Rh_site_before_it_was_emptied": {"neighbours_A": {"Rh": [2.69, 2.69, 2.69, 2.69, 2.69, 2.69, 2.69, 2.69, 2.69, 2.69, 2.69, 2.69]}, "next_atom_beyond_those_A": 3.8, "Voronoi_volume_A3": 13.7}, "nearest_atom_to_that_site_now_A": 2.64, "Re_to_that_A": 5.34, "over_the_lowest_form_eV": {"r²SCAN": 0.0}}, {"form": "B", "Re": {"neighbours_A": {"Rh": [2.66, 2.66, 2.66, 2.66, 2.66, 2.66, 2.66, 2.67, 2.67, 2.67, 2.67, 2.67]}, "next_atom_beyond_those_A": 3.81, "Voronoi_volume_A3": 13.4, "from_the_nearest_Rh_site_A": 0.0, "Bader_charge_e": 0.66}, "emptiest_Rh_site_before_it_was_emptied": {"neighbours_A": {"Rh": [2.69, 2.69, 2.69, 2.69, 2.69, 2.69, 2.69, 2.69, 2.69, 2.69, 2.69, 2.69]}, "next_atom_beyond_those_A": 3.8, "Voronoi_volume_A3": 13.7}, "nearest_atom_to_that_site_now_A": 2.63, "Re_to_that_A": 7.11, "over_the_lowest_form_eV": {"r²SCAN": 0.03}}, {"form": "C", "Re": {"neighbours_A": {"Rh": [2.65, 2.65, 2.65, 2.65, 2.66, 2.66, 2.66, 2.66, 2.68, 2.68, 2.68, 2.68]}, "next_atom_beyond_those_A": 3.8, "Voronoi_volume_A3": 13.4, "from_the_nearest_Rh_site_A": 0.02, "Bader_charge_e": 0.65}, "emptiest_Rh_site_before_it_was_emptied": {"neighbours_A": {"Rh": [2.69, 2.69, 2.69, 2.69, 2.69, 2.69, 2.69, 2.69, 2.69, 2.69, 2.69, 2.69]}, "next_atom_beyond_those_A": 3.8, "Voronoi_volume_A3": 13.7}, "nearest_atom_to_that_site_now_A": 2.64, "Re_to_that_A": 3.78, "over_the_lowest_form_eV": {"r²SCAN": 0.07}}, {"form": "D", "Re": {"neighbours_A": {"Rh": [2.62, 2.62, 2.62, 2.62, 2.64, 2.66, 2.66, 2.67, 2.67, 2.67, 2.67]}, "next_atom_beyond_those_A": 3.77, "Voronoi_volume_A3": 14.1, "from_the_nearest_Rh_site_A": 0.01, "Bader_charge_e": 0.66}, "emptiest_Rh_site_before_it_was_emptied": {"neighbours_A": {"Rh": [2.69, 2.69, 2.69, 2.69, 2.69, 2.69, 2.69, 2.69, 2.69, 2.69, 2.69, 2.69]}, "next_atom_beyond_those_A": 3.8, "Voronoi_volume_A3": 13.7}, "nearest_atom_to_that_site_now_A": 2.61, "Re_to_that_A": 2.68, "over_the_lowest_form_eV": {"r²SCAN": 0.13}}], "lowest_form_over_the_lowest_state_of_Re_here_eV": {"r²SCAN": 1.76, "PBEsol": 1.99, "RPBE": 1.65}, "main_hops": [{"hop": 1, "between_forms": ["D", "D"], "atoms_that_move_A": [["Re", 2.67]], "Re_at_the_top": {"neighbours_A": {"Rh": [2.42, 2.42, 2.43, 2.43, 2.86, 2.87, 2.91, 2.91]}, "next_atom_beyond_those_A": 3.53, "Voronoi_volume_A3": 16.8, "Bader_charge_e": 0.69, "moment_muB": 0.84}, "top_over_its_two_ends_eV": {"r²SCAN": [2.55, 2.55]}, "top_over_the_lowest_form_eV": {"r²SCAN": 2.68}}], "lowest_route_in_any_direction": {"hops_in_a_repeat": 4, "repeat_A": 2.69, "highest_hop": 1, "migration_barrier_eV": {"r²SCAN": 2.68, "PBEsol": 2.84, "RPBE": 2.55}}}, {"defect": "Re as an interstitial, or on a site beside an interstitial Rh atom", "not_calculated": "The learned potential put this defect's forms, and any routes that it found, over 1 eV above another's."}], "at_the_interface": [{"defect": "Re on a site", "searched": {"PET-MAD": {"starts": 28, "forms": 12}, "r²SCAN": {"forms": 6}}, "forms": [{"form": "A", "Re": {"height_A": -3.33, "neighbours_A": {"Rh": [2.63, 2.64, 2.65, 2.65, 2.65, 2.66, 2.67, 2.67, 2.7, 2.71, 2.75, 2.77]}, "next_atom_beyond_those_A": 3.78, "Voronoi_volume_A3": 13.6, "from_the_nearest_Rh_site_A": 0.01, "Bader_charge_e": 0.62}, "over_the_lowest_form_eV": {"r²SCAN": 0.0}}, {"form": "B", "Re": {"height_A": -3.36, "neighbours_A": {"Rh": [2.61, 2.63, 2.64, 2.64, 2.65, 2.66, 2.66, 2.67, 2.69, 2.7, 2.74, 2.79]}, "next_atom_beyond_those_A": 3.77, "Voronoi_volume_A3": 13.5, "from_the_nearest_Rh_site_A": 0.02, "Bader_charge_e": 0.62}, "over_the_lowest_form_eV": {"r²SCAN": 0.03}}, {"form": "C", "Re": {"height_A": -3.36, "neighbours_A": {"Rh": [2.6, 2.64, 2.65, 2.65, 2.65, 2.66, 2.66, 2.69, 2.69, 2.7, 2.73, 2.74]}, "next_atom_beyond_those_A": 3.75, "Voronoi_volume_A3": 13.5, "from_the_nearest_Rh_site_A": 0.02, "Bader_charge_e": 0.62}, "over_the_lowest_form_eV": {"r²SCAN": 0.04}}], "lowest_form_over_the_lowest_state_of_Re_here_eV": {"r²SCAN": 0.0, "PBEsol": 0.0, "RPBE": 0.0}}, {"defect": "Re in place of Rh, with one Rh vacancy", "searched": {"PET-MAD": {"starts": 292, "forms": 263, "paths": 247}, "r²SCAN": {"forms": 16, "paths": 6, "further_tops_looked_at": 3}}, "forms": [{"form": "A", "Re": {"height_A": -3.32, "neighbours_A": {"Rh": [2.63, 2.63, 2.65, 2.65, 2.66, 2.66, 2.66, 2.67, 2.68, 2.7, 2.75, 2.75]}, "next_atom_beyond_those_A": 3.78, "Voronoi_volume_A3": 13.5, "from_the_nearest_Rh_site_A": 0.06, "Bader_charge_e": 0.61}, "emptiest_Rh_site_before_it_was_emptied": {"height_A": -1.18, "neighbours_A": {"Ti": [2.34], "Rh": [2.65, 2.65, 2.65, 2.66, 2.68, 2.69, 2.7, 2.71, 2.73]}, "next_atom_beyond_those_A": 3.4, "Voronoi_volume_A3": 14.0}, "nearest_atom_to_that_site_now_A": 2.13, "Re_to_that_A": 3.8, "over_the_lowest_form_eV": {"r²SCAN": 0.0}}, {"form": "B", "Re": {"height_A": -3.33, "neighbours_A": {"Rh": [2.61, 2.64, 2.64, 2.65, 2.66, 2.67, 2.67, 2.67, 2.69, 2.72, 2.72, 2.72]}, "next_atom_beyond_those_A": 3.76, "Voronoi_volume_A3": 13.5, "from_the_nearest_Rh_site_A": 0.1, "Bader_charge_e": 0.61}, "emptiest_Rh_site_before_it_was_emptied": {"height_A": -1.18, "neighbours_A": {"Ti": [2.34], "Rh": [2.65, 2.65, 2.65, 2.66, 2.68, 2.69, 2.7, 2.71, 2.73]}, "next_atom_beyond_those_A": 3.4, "Voronoi_volume_A3": 14.0}, "nearest_atom_to_that_site_now_A": 2.13, "Re_to_that_A": 3.64, "over_the_lowest_form_eV": {"r²SCAN": 0.03}}, {"form": "C", "Re": {"height_A": -3.34, "neighbours_A": {"Rh": [2.61, 2.62, 2.63, 2.64, 2.64, 2.65, 2.68, 2.68, 2.68, 2.69, 2.72]}, "next_atom_beyond_those_A": 3.79, "Voronoi_volume_A3": 14.3, "from_the_nearest_Rh_site_A": 0.11, "Bader_charge_e": 0.62}, "emptiest_Rh_site_before_it_was_emptied": {"height_A": -1.18, "neighbours_A": {"Ti": [2.34], "Rh": [2.65, 2.65, 2.65, 2.66, 2.68, 2.69, 2.7, 2.71, 2.73]}, "next_atom_beyond_those_A": 3.4, "Voronoi_volume_A3": 14.0}, "nearest_atom_to_that_site_now_A": 2.13, "Re_to_that_A": 2.59, "over_the_lowest_form_eV": {"r²SCAN": 0.06}}, {"form": "D", "Re": {"height_A": -3.34, "neighbours_A": {"Rh": [2.59, 2.61, 2.62, 2.62, 2.64, 2.65, 2.67, 2.68, 2.72, 2.74, 2.77]}, "next_atom_beyond_those_A": 3.76, "Voronoi_volume_A3": 14.3, "from_the_nearest_Rh_site_A": 0.03, "Bader_charge_e": 0.62}, "emptiest_Rh_site_before_it_was_emptied": {"height_A": -3.33, "neighbours_A": {"Rh": [2.66, 2.67, 2.67, 2.67, 2.67, 2.69, 2.69, 2.69, 2.7, 2.73, 2.77, 2.79]}, "next_atom_beyond_those_A": 3.79, "Voronoi_volume_A3": 13.9}, "nearest_atom_to_that_site_now_A": 2.6, "Re_to_that_A": 2.68, "over_the_lowest_form_eV": {"r²SCAN": 0.29}}, {"form": "E", "Re": {"height_A": -3.34, "neighbours_A": {"Rh": [2.61, 2.62, 2.62, 2.62, 2.63, 2.64, 2.64, 2.66, 2.73, 2.73, 2.78]}, "next_atom_beyond_those_A": 3.77, "Voronoi_volume_A3": 14.3, "from_the_nearest_Rh_site_A": 0.04, "Bader_charge_e": 0.62}, "emptiest_Rh_site_before_it_was_emptied": {"height_A": -3.33, "neighbours_A": {"Rh": [2.66, 2.67, 2.67, 2.67, 2.67, 2.69, 2.69, 2.69, 2.7, 2.73, 2.77, 2.79]}, "next_atom_beyond_those_A": 3.79, "Voronoi_volume_A3": 13.9}, "nearest_atom_to_that_site_now_A": 2.57, "Re_to_that_A": 2.69, "over_the_lowest_form_eV": {"r²SCAN": 0.29}}], "lowest_form_over_the_lowest_state_of_Re_here_eV": {"r²SCAN": 1.38, "PBEsol": 1.47, "RPBE": 1.31}, "main_hops": [{"hop": 1, "between_forms": ["E", "D"], "atoms_that_move_A": [["Re", 2.71]], "Re_at_the_top": {"height_A": -3.22, "neighbours_A": {"Rh": [2.44, 2.44, 2.44, 2.5, 2.76, 2.82, 2.99, 3.02]}, "next_atom_beyond_those_A": 3.44, "Voronoi_volume_A3": 17.1, "Bader_charge_e": 0.63, "moment_muB": 0.84}, "top_over_its_two_ends_eV": {"r²SCAN": [2.39, 2.39]}, "top_over_the_lowest_form_eV": {"r²SCAN": 2.68}}], "lowest_route_along_[-101]": {"hops_in_a_repeat": 23, "repeat_A": {"[-101]": 5.37, "[1-21]": 9.31}, "highest_hop": 1, "migration_barrier_eV": {"r²SCAN": 2.68, "PBEsol": 2.93, "RPBE": 2.54}}, "lowest_route_along_[1-21]": {"hops_in_a_repeat": 23, "repeat_A": {"[-101]": 5.37, "[1-21]": 9.31}, "highest_hop": 1, "migration_barrier_eV": {"r²SCAN": 2.68, "PBEsol": 2.93, "RPBE": 2.54}}}, {"defect": "Re as an interstitial, or on a site beside an interstitial Rh atom", "not_calculated": "The learned potential put this defect's forms, and any routes that it found, over 1 eV above another's."}], "result": {"in the perfect crystal": {"carried_in_r²SCAN_by": "Re in place of Rh, with one Rh vacancy", "activation_energy_eV": {"r²SCAN": 4.43, "PBEsol": 4.83, "RPBE": 4.2}}, "along [-101]": {"carried_in_r²SCAN_by": "Re in place of Rh, with one Rh vacancy", "activation_energy_eV": {"r²SCAN": 4.06, "PBEsol": 4.4, "RPBE": 3.84}}, "along [1-21]": {"carried_in_r²SCAN_by": "Re in place of Rh, with one Rh vacancy", "activation_energy_eV": {"r²SCAN": 4.06, "PBEsol": 4.4, "RPBE": 3.84}}, "segregation_energy_eV_negative_if_bound": {"r²SCAN": 0.24, "PBEsol": 0.18, "RPBE": 0.2}, "easiest_top_over_the_lowest_state_in_the_perfect_crystal_eV": {"r²SCAN": 4.3, "PBEsol": 4.58, "RPBE": 4.04}, "easiest_direction_less_the_perfect_crystal_eV": {"r²SCAN": -0.38, "PBEsol": -0.43, "RPBE": -0.36}, "agreement": "The methods agree on the sign. In r²SCAN, PBEsol and RPBE the activation energy is lower along the interface. They span 0.07 eV, or 16% of the largest.", "with_the_segregation_energy_counted": {"about": "That difference plus the segregation energy is the change in the activation energy of the flux of Re, while it's dilute and in equilibrium with the perfect crystal. A strongly bound one soon fills its sites, and then gains less.", "easiest_direction_less_the_perfect_crystal_eV": {"r²SCAN": -0.14, "PBEsol": -0.25, "RPBE": -0.16}, "agreement": "The methods agree on the sign. In r²SCAN, PBEsol and RPBE that flux has a lower activation energy along the interface. They span 0.11 eV, or 44% of the largest."}, "log10_rates": {"about": "The common logarithm of (kT/h) exp(−E/kT), per second, with that activation energy as E. The prefactor is assumed, and entropies and correlation are left out, so it may be off by a few powers of ten.", "at_100_C": {"easiest direction": {"r²SCAN": -41.9, "PBEsol": -46.5, "RPBE": -39.0, "spread": 7.5}, "perfect crystal": {"r²SCAN": -46.9, "PBEsol": -52.3, "RPBE": -43.8, "spread": 8.5}}, "at_400_C": {"easiest direction": {"r²SCAN": -17.2, "PBEsol": -19.8, "RPBE": -15.6, "spread": 4.2}, "perfect crystal": {"r²SCAN": -20.0, "PBEsol": -23.0, "RPBE": -18.3, "spread": 4.7}}}}, "structures": {"of": "Re in place of Rh, with one Rh vacancy, at the interface, relaxed in r²SCAN", "cell_A": [[10.7495, 0.0, 0.0], [-5.3747, 9.3093, 0.0], [5.3747, -3.1031, 22.6404]], "interface_at_z_A": 11.32, "symbols": "N N N N N N N N N N N N N Ti Ti Ti Ti Ti Ti Ti Ti Ti Ti Ti Ti Ti Rh Rh Rh Rh Rh Rh Rh Rh Rh Rh Rh Rh Rh Rh Rh Rh Ti Ti Ti Ti Ti Ti Ti Ti Ti Ti Ti Ti Ti N N N N N N N N N N N N N Ti Ti Ti Ti Ti Ti Ti Ti Ti Ti Ti Ti Ti N N N N N N N N N N N N N Ti Ti Ti Ti Ti Ti Ti Ti Ti Ti Ti Ti Ti Rh Rh Rh Rh Rh Rh Rh Rh Rh Rh Rh Rh Rh Rh Rh Rh Rh Rh Rh Rh Rh Rh Rh Rh Rh Rh Rh Rh Rh Rh Rh Rh Rh Rh Rh Rh Rh Rh Rh Rh Rh Rh Rh Rh Rh Rh Rh Rh Rh Rh Rh Rh Rh Rh Rh Rh Rh Rh Rh Rh Rh Rh Rh Rh Rh Rh Rh Rh Rh Rh Rh Rh Rh Rh Rh Rh Rh Rh Re", "lowest_form_A": [[9.93, 3.37, 18.46], [12.0, 1.18, 18.49], [2.04, 4.05, 18.47], [14.06, -0.97, 18.46], [4.16, 1.89, 18.52], [4.92, 4.77, 18.52], [-0.01, 6.21, 18.44], [6.21, -0.24, 18.47], [7.03, 2.67, 18.52], [7.85, 5.52, 18.47], [8.24, -2.38, 18.46], [9.1, 0.5, 18.49], [11.13, -1.67, 18.49], [8.7, 2.19, 19.66], [10.74, 0.0, 19.64], [11.54, 2.84, 19.67], [12.8, -2.11, 19.67], [2.91, 0.68, 19.66], [3.64, 3.53, 19.66], [9.51, 5.06, 19.66], [4.99, -1.45, 19.66], [5.87, 1.4, 19.66], [6.59, 4.39, 19.66], [1.61, 5.72, 19.66], [7.88, -0.72, 19.67], [4.5, 6.45, 19.66], [-0.01, 6.21, 21.76], [3.95, -0.75, 21.79], [2.63, 1.65, 21.8], [1.39, 3.95, 21.79], [2.73, 6.26, 21.79], [6.63, -0.76, 21.79], [5.28, 1.58, 21.92], [4.09, 3.95, 21.92], [5.47, 6.21, 21.8], [9.43, -0.79, 21.76], [8.0, 1.46, 21.8], [6.73, 3.8, 21.92], [8.09, 6.13, 21.79], [12.08, -0.73, 21.76], [10.71, 1.54, 21.76], [9.42, 3.81, 21.79], [7.45, 7.1, 12.38], [9.56, 4.93, 12.39], [4.93, -1.42, 12.19], [0.87, 2.86, 12.4], [1.76, 5.77, 12.39], [7.87, -0.67, 12.4], [2.86, 0.71, 12.39], [3.76, 3.59, 12.41], [4.6, 6.46, 12.39], [10.76, -0.0, 12.42], [5.75, 1.45, 12.38], [6.63, 4.26, 12.41], [8.7, 2.12, 12.4], [-1.62, 6.66, 13.5], [0.47, 4.55, 13.54], [1.24, 7.42, 13.5], [2.51, 2.38, 13.59], [3.34, 5.26, 13.6], [9.51, -1.18, 13.57], [4.55, 0.21, 13.52], [5.38, 3.1, 13.61], [6.21, 5.95, 13.59], [12.41, -0.51, 13.56], [7.43, 0.98, 13.58], [8.29, 3.8, 13.58], [10.37, 1.67, 13.57], [7.87, 5.48, 14.76], [9.94, 3.34, 14.78], [0.02, 6.22, 14.71], [12.01, 1.18, 14.79], [2.09, 4.05, 14.78], [2.91, 6.93, 14.77], [3.33, -0.98, 14.73], [4.15, 1.9, 14.78], [4.97, 4.77, 14.78], [11.17, -1.68, 14.78], [6.2, -0.24, 14.74], [7.04, 2.63, 14.78], [9.1, 0.49, 14.79], [9.52, 5.02, 16.01], [11.59, 2.86, 16.02], [1.66, 5.74, 16.01], [2.91, 0.7, 16.02], [3.73, 3.57, 16.04], [4.54, 6.45, 16.03], [4.96, -1.43, 15.99], [5.79, 1.43, 16.03], [6.62, 4.3, 16.04], [12.82, -2.15, 16.01], [7.85, -0.71, 16.02], [8.69, 2.16, 16.03], [10.75, -0.0, 16.03], [8.27, 3.83, 17.28], [10.35, 1.68, 17.26], [0.42, 4.54, 17.27], [12.4, -0.49, 17.26], [2.48, 2.37, 17.28], [3.3, 5.25, 17.28], [9.09, 6.68, 17.26], [4.55, 0.23, 17.28], [5.37, 3.1, 17.31], [6.19, 5.98, 17.28], [6.61, -1.9, 17.27], [7.45, 0.97, 17.28], [9.5, -1.18, 17.26], [-4.06, 8.57, 1.43], [-0.06, 1.55, 1.44], [-1.42, 3.89, 1.44], [-2.72, 6.26, 1.44], [-1.36, 8.58, 1.45], [2.64, 1.57, 1.42], [1.27, 3.87, 1.44], [-0.03, 6.22, 1.48], [1.35, 8.52, 1.44], [5.36, 1.56, 1.41], [3.99, 3.88, 1.41], [2.68, 6.19, 1.46], [4.02, 8.53, 1.43], [8.04, 1.55, 1.42], [6.68, 3.91, 1.41], [5.36, 6.24, 1.42], [-2.73, 7.8, 3.63], [1.3, 0.8, 3.64], [-0.06, 3.12, 3.64], [-1.4, 5.45, 3.63], [-0.04, 7.78, 3.62], [3.99, 0.81, 3.62], [2.63, 3.12, 3.6], [1.3, 5.44, 3.64], [2.65, 7.76, 3.63], [6.67, 0.79, 3.62], [5.33, 3.12, 3.62], [3.99, 5.44, 3.62], [5.33, 7.78, 3.62], [9.35, 0.79, 3.64], [8.01, 3.12, 3.6], [6.67, 5.45, 3.62], [-1.41, 7.02, 5.8], [2.62, 0.02, 5.82], [1.28, 2.34, 5.82], [-0.07, 4.68, 5.82], [1.28, 7.01, 5.81], [5.33, 0.04, 5.84], [3.98, 2.33, 5.84], [2.62, 4.66, 5.81], [3.96, 7.0, 5.82], [8.01, 0.02, 5.82], [6.64, 2.34, 5.85], [5.31, 4.68, 5.81], [6.65, 7.02, 5.82], [10.68, 0.03, 5.83], [9.34, 2.36, 5.82], [7.99, 4.68, 5.81], [-0.09, 6.27, 7.99], [4.01, -0.72, 8.02], [2.66, 1.58, 8.02], [1.26, 3.88, 8.0], [2.59, 6.19, 8.0], [6.64, -0.75, 8.05], [3.97, 3.87, 8.0], [5.28, 6.22, 8.01], [9.32, -0.77, 8.02], [7.96, 1.59, 8.02], [6.61, 3.9, 8.01], [7.96, 6.27, 7.99], [12.02, -0.73, 8.01], [10.66, 1.58, 8.02], [9.29, 3.94, 8.0], [1.15, 5.45, 10.17], [4.04, 0.79, 10.23], [2.55, 3.1, 10.29], [3.87, 5.4, 10.28], [2.6, 7.71, 10.25], [6.7, 0.76, 10.25], [5.3, 3.14, 10.27], [6.59, 5.54, 10.28], [5.3, 7.82, 10.3], [9.32, 0.77, 10.3], [7.96, 3.21, 10.3], [-1.46, 5.62, 10.16], [-2.73, 7.9, 10.22], [1.24, 0.84, 10.3], [-0.18, 3.14, 10.27], [5.33, 1.57, 8.0]], "top_of_the_easiest_route_A": [[9.93, 3.37, 18.46], [12.0, 1.18, 18.49], [2.04, 4.05, 18.47], [14.06, -0.97, 18.46], [4.16, 1.89, 18.52], [4.92, 4.77, 18.52], [-0.01, 6.21, 18.44], [6.21, -0.24, 18.47], [7.03, 2.67, 18.52], [7.85, 5.52, 18.47], [8.24, -2.38, 18.46], [9.1, 0.5, 18.49], [11.13, -1.67, 18.49], [8.7, 2.19, 19.66], [10.74, 0.0, 19.64], [11.54, 2.84, 19.67], [12.8, -2.11, 19.67], [2.91, 0.68, 19.66], [3.64, 3.53, 19.66], [9.51, 5.06, 19.66], [4.99, -1.45, 19.66], [5.87, 1.4, 19.66], [6.59, 4.39, 19.66], [1.61, 5.72, 19.66], [7.88, -0.72, 19.67], [4.5, 6.45, 19.66], [-0.01, 6.21, 21.76], [3.95, -0.75, 21.79], [2.63, 1.65, 21.8], [1.39, 3.95, 21.79], [2.73, 6.26, 21.79], [6.63, -0.76, 21.79], [5.28, 1.58, 21.92], [4.09, 3.95, 21.92], [5.47, 6.21, 21.8], [9.43, -0.79, 21.76], [8.0, 1.46, 21.8], [6.73, 3.8, 21.92], [8.09, 6.13, 21.79], [12.08, -0.73, 21.76], [10.71, 1.54, 21.76], [9.42, 3.81, 21.79], [7.43, 7.14, 12.39], [9.52, 4.93, 12.4], [4.88, -1.41, 12.39], [0.87, 2.86, 12.38], [1.71, 5.8, 12.4], [7.84, -0.66, 12.38], [2.87, 0.74, 12.33], [3.76, 3.61, 12.41], [4.57, 6.47, 12.36], [10.75, 0.0, 12.41], [5.76, 1.46, 12.41], [6.64, 4.29, 12.46], [8.7, 2.12, 12.4], [-1.66, 6.65, 13.54], [0.45, 4.55, 13.54], [1.21, 7.44, 13.54], [2.51, 2.39, 13.56], [3.32, 5.28, 13.57], [9.49, -1.17, 13.56], [4.53, 0.25, 13.56], [5.38, 3.12, 13.62], [6.19, 5.97, 13.6], [12.4, -0.48, 13.55], [7.43, 0.98, 13.6], [8.28, 3.8, 13.61], [10.37, 1.68, 13.56], [7.86, 5.5, 14.78], [9.94, 3.35, 14.78], [-0.0, 6.21, 14.75], [12.01, 1.2, 14.78], [2.08, 4.07, 14.76], [2.89, 6.94, 14.77], [3.3, -0.95, 14.76], [4.14, 1.91, 14.77], [4.95, 4.78, 14.79], [11.15, -1.67, 14.79], [6.19, -0.23, 14.77], [7.02, 2.64, 14.8], [9.1, 0.5, 14.8], [9.51, 5.02, 16.02], [11.59, 2.87, 16.02], [1.65, 5.74, 16.01], [2.9, 0.71, 16.03], [3.72, 3.58, 16.04], [4.53, 6.46, 16.03], [4.96, -1.43, 16.01], [5.78, 1.44, 16.04], [6.61, 4.31, 16.05], [12.81, -2.14, 16.02], [7.85, -0.7, 16.02], [8.69, 2.16, 16.04], [10.75, 0.01, 16.02], [8.27, 3.83, 17.29], [10.34, 1.68, 17.27], [0.42, 4.54, 17.27], [12.4, -0.48, 17.26], [2.48, 2.38, 17.28], [3.29, 5.25, 17.28], [9.09, 6.68, 17.27], [4.55, 0.24, 17.28], [5.37, 3.11, 17.32], [6.18, 5.98, 17.28], [6.6, -1.9, 17.27], [7.45, 0.97, 17.28], [9.49, -1.18, 17.26], [-4.04, 8.56, 1.42], [-0.04, 1.54, 1.42], [-1.41, 3.87, 1.45], [-2.71, 6.24, 1.44], [-1.34, 8.57, 1.44], [2.65, 1.56, 1.4], [1.28, 3.86, 1.43], [-0.0, 6.22, 1.49], [1.38, 8.52, 1.44], [5.38, 1.55, 1.41], [4.01, 3.87, 1.41], [2.7, 6.18, 1.45], [4.04, 8.52, 1.43], [8.05, 1.54, 1.41], [6.69, 3.9, 1.41], [5.37, 6.22, 1.41], [-2.7, 7.77, 3.61], [1.32, 0.78, 3.61], [-0.04, 3.1, 3.61], [-1.38, 5.43, 3.62], [-0.01, 7.77, 3.63], [4.02, 0.78, 3.59], [2.66, 3.11, 3.59], [1.33, 5.42, 3.63], [2.69, 7.75, 3.63], [6.7, 0.79, 3.63], [5.34, 3.1, 3.62], [4.03, 5.42, 3.62], [5.37, 7.76, 3.62], [9.38, 0.78, 3.62], [8.02, 3.1, 3.63], [6.7, 5.43, 3.62], [-1.36, 6.99, 5.79], [2.67, -0.03, 5.78], [1.29, 2.33, 5.77], [-0.03, 4.66, 5.79], [1.34, 6.99, 5.79], [5.37, 0.01, 5.81], [3.96, 2.31, 5.79], [2.67, 4.64, 5.81], [4.02, 6.97, 5.82], [8.05, 0.02, 5.82], [6.64, 2.32, 5.9], [5.31, 4.63, 5.87], [6.69, 6.97, 5.8], [10.72, 0.0, 5.81], [9.36, 2.34, 5.81], [8.02, 4.66, 5.8], [0.02, 6.22, 7.94], [4.09, -0.72, 7.94], [2.55, 1.48, 7.92], [1.36, 3.85, 7.95], [2.69, 6.17, 7.97], [6.76, -0.75, 7.97], [5.34, 6.19, 8.01], [9.4, -0.78, 8.02], [8.0, 1.58, 8.04], [6.74, 3.95, 8.04], [8.06, 6.27, 7.98], [12.08, -0.8, 8.02], [10.67, 1.57, 8.01], [9.39, 3.92, 7.98], [1.35, 5.38, 10.13], [0.12, 7.77, 10.13], [4.21, 0.85, 10.1], [2.74, 3.07, 10.15], [4.04, 5.36, 10.2], [2.78, 7.67, 10.26], [6.83, 0.76, 10.3], [5.48, 3.15, 10.41], [6.74, 5.54, 10.3], [5.44, 7.81, 10.3], [9.44, 0.76, 10.31], [8.09, 3.2, 10.3], [-1.32, 5.56, 10.16], [-2.59, 7.92, 10.26], [1.33, 0.83, 10.3], [-0.04, 3.13, 10.23], [4.65, 2.71, 8.1]]}, "notes_on_the_results": {"doubts": ["For Re in place of Rh, with one Rh vacancy, at the interface: the host can rebuild around it into a structure that is 0.64 eV lower in r²SCAN, at the relaxations' settings. That was set aside, so its forms here are only metastable, and a route through rebuilt ones might have a lower top.", "For Re in place of Rh, with one Rh vacancy, at the interface: the final single point at its highest point along [-101] is magnetic, which lowers it by 0.06 eV in r²SCAN, and it wasn't relaxed in that state.", "For Re in place of Rh, with one Rh vacancy, at the interface: the final single point at its highest point along [1-21] is magnetic, which lowers it by 0.06 eV in r²SCAN, and it wasn't relaxed in that state.", "For Re in place of Rh, with one Rh vacancy, in the perfect crystal: the final single point at its highest point in any direction is magnetic, which lowers it by 0.09 eV in r²SCAN, and it wasn't relaxed in that state."]}, "run_times": ["search for forms and paths on the learned potential PET-MAD, 14 runs (107 to 187 atoms): 2 to 2,133 s each on 8 vCPUs (AMD EPYC, Intel Xeon).", "search for forms and paths on the learned potential PET-MAD, 2 runs (186 to 188 atoms): 3,872 to 8,753 s each on 16 vCPUs (AMD EPYC, Intel Xeon).", "force constants on the learned potential PET-MAD, from which DFT's optimiser starts, 12 runs (186 to 187 atoms): 67 to 342 s each on 8 vCPUs (AMD EPYC, Intel Xeon).", "r²SCAN relaxations of forms, paths and saddles in the DFT code, 12 runs (186 to 187 atoms): 14 to 105 s each on one H100.", "r²SCAN single point, with a search for lower electronic states, in the DFT code, 16 runs (107 to 187 atoms): 38 to 97 s each on one H100.", "PBEsol stresses of the perfect crystal, for its lattice, in the DFT code (1 atoms): 6 s on 16 vCPUs (AMD EPYC).", "PBEsol single point, with a search for lower electronic states, in the DFT code, 9 runs (107 to 187 atoms): 24 to 73 s each on one H100.", "RPBE stresses of the perfect crystal, for its lattice, in the DFT code (1 atoms): 5 s on 16 vCPUs (AMD EPYC).", "RPBE single point, with a search for lower electronic states, in the DFT code, 10 runs (107 to 187 atoms): 23 to 75 s each on one H100.", "r²SCAN single point, with a search for lower electronic states, in the DFT code (187 atoms): 116 s on one H200.", "PBEsol single point, with a search for lower electronic states, in the DFT code, 2 runs (108 to 187 atoms): 21 to 75 s each on one H200.", "r²SCAN relaxations of forms, paths and saddles in the DFT code, 6 runs (107 to 108 atoms): 206 to 736 s each on 8 vCPUs (AMD EPYC, AMD EPYC 9755, Intel Xeon).", "RPBE single point, with a search for lower electronic states, in the DFT code (108 atoms): 22 s on one H200."]}